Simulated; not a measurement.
{"material": "amorphous Al₅₀Si₅₀ oxynitride with 20% N", "family": "silicate, aluminate and oxynitride glasses", "design": {"Al": 50, "Mg": 0, "Sr": 0, "La": 0, "Y": 0, "Sc": 0, "Ta": 0, "Ti": 0, "nitrogen": 20}, "nominal_atomic_percent": {"Al": 19.3, "Si": 19.3, "O": 49.12, "N": 12.28}, "method": "One small cell of this glass, which a learned potential quenched from the melt. r²SCAN in the DFT code relaxed the atoms without spin, in a cell whose volume the potential had set, and HSE06 was run on the result. A gap lies between a cell's highest filled and lowest empty levels at Γ, so tail and defect states count. The formation energy is from the elements' crystals and O₂ and N₂ molecules, with no correction. The quench is many orders of magnitude faster than any real melt's, and the glass has no hydrogen or pores, so a deposited film may be denser or lighter. This composition may crystallise, unmix or lose nitrogen when it is really melted.", "check_against_measurements": "None of these values has been checked against measurements.", "atoms_in_the_cell": {"Al": 16, "N": 10, "O": 41, "Si": 16}, "shows_crystalline_order": false, "formation_energy_ev_per_atom": -2.606, "r2scan_gap_ev": 4.009, "hse06_gap_ev": 4.966, "relaxation": {"converged": true, "steps": 7, "energy_change_ev": -0.088, "largest_force_left_ev_per_angstrom": 0.04}, "structure_from_the_learned_potential": {"cubic_cell_side_angstrom": 10.104, "positions_angstrom": {"Al": [[3.338, 2.196, 5.358], [4.809, 2.461, 8.431], [6.428, 8.189, 4.783], [9.564, 4.189, 9.338], [9.167, 7.271, 10.015], [4.255, 6.819, 6.973], [1.246, 6.199, 1.141], [5.996, 1.384, 0.58], [9.623, 2.054, 2.065], [6.586, 4.581, 0.104], [9.164, 9.111, 2.965], [1.177, 7.239, 7.079], [6.88, 1.003, 3.581], [7.058, 4.713, 7.374], [4.341, 9.332, 9.464], [4.536, 3.269, 2.912]], "N": [[8.24, 8.003, 1.629], [9.672, 9.906, 6.084], [7.253, 1.347, 5.447], [7.475, 7.776, 9.303], [5.421, 9.1, 0.948], [2.635, 6.063, 7.281], [7.55, 0.388, 0.2], [7.158, 8.374, 6.511], [0.551, 4.21, 7.821], [6.425, 6.846, 3.534]], "O": [[5.752, 9.58, 3.68], [3.413, 3.716, 8.734], [1.288, 5.52, 2.693], [4.926, 8.21, 8.13], [5.113, 5.427, 9.849], [2.123, 0.731, 4.831], [2.633, 9.189, 9.514], [5.074, 2.679, 4.693], [8.985, 6.067, 3.362], [3.055, 2.411, 3.512], [3.998, 7.604, 2.842], [9.707, 7.177, 6.261], [9.341, 2.503, 0.194], [9.562, 3.535, 2.891], [6.058, 2.931, 9.8], [2.646, 3.411, 6.32], [6.002, 6.137, 7.415], [6.0, 3.305, 7.195], [8.312, 4.507, 6.27], [0.109, 0.102, 9.685], [0.488, 4.734, 5.044], [3.386, 10.099, 2.489], [0.762, 7.945, 0.927], [9.866, 5.644, 0.233], [7.867, 4.628, 8.943], [8.522, 1.425, 7.953], [0.402, 7.823, 8.662], [2.534, 5.642, 0.185], [4.729, 7.197, 5.291], [4.437, 4.934, 3.54], [7.307, 5.283, 1.485], [8.209, 8.605, 4.359], [1.919, 8.581, 6.195], [1.044, 1.241, 2.191], [8.529, 0.758, 2.813], [4.728, 0.953, 9.388], [9.812, 2.401, 5.898], [0.653, 9.115, 3.737], [5.895, 1.923, 2.34], [3.944, 3.557, 1.255], [4.52, 1.496, 6.736]], "Si": [[7.676, 6.484, 2.497], [2.27, 4.412, 7.513], [6.544, 7.684, 7.904], [9.841, 3.996, 6.278], [2.302, 1.012, 3.123], [7.119, 8.85, 0.527], [1.102, 8.908, 9.72], [1.07, 9.557, 5.256], [8.761, 8.426, 5.939], [0.039, 4.921, 3.491], [8.88, 1.046, 9.496], [4.81, 6.458, 3.74], [5.884, 2.16, 5.995], [4.643, 9.058, 2.481], [8.771, 1.243, 6.319], [3.752, 4.631, 0.088]]}}, "structure_relaxed_by_dft": {"cubic_cell_side_angstrom": 10.104, "positions_angstrom": {"Al": [[3.332, 2.198, 5.362], [4.804, 2.466, 8.442], [6.444, 8.167, 4.784], [9.554, 4.192, 9.33], [9.151, 7.245, 10.035], [4.242, 6.837, 6.962], [1.255, 6.194, 1.146], [5.985, 1.386, 0.585], [9.631, 2.05, 2.077], [6.581, 4.585, 0.114], [9.168, 9.085, 2.967], [1.172, 7.229, 7.053], [6.892, 0.998, 3.585], [7.07, 4.723, 7.366], [4.328, 9.334, 9.471], [4.514, 3.296, 2.921]], "N": [[8.225, 7.999, 1.642], [9.676, 9.914, 6.083], [7.262, 1.39, 5.44], [7.482, 7.774, 9.309], [5.418, 9.096, 0.939], [2.634, 6.061, 7.275], [7.535, 0.388, 0.185], [7.151, 8.389, 6.521], [0.549, 4.22, 7.817], [6.43, 6.804, 3.56]], "O": [[5.775, 9.569, 3.67], [3.414, 3.727, 8.743], [1.322, 5.485, 2.684], [4.934, 8.217, 8.132], [5.113, 5.436, 9.874], [2.111, 0.724, 4.819], [2.621, 9.16, 9.506], [5.058, 2.689, 4.696], [9.012, 6.07, 3.343], [3.031, 2.427, 3.523], [4.002, 7.609, 2.845], [9.706, 7.2, 6.234], [9.344, 2.484, 0.195], [9.572, 3.534, 2.89], [6.055, 2.928, 9.8], [2.643, 3.411, 6.327], [6.004, 6.152, 7.404], [6.004, 3.311, 7.201], [8.321, 4.512, 6.262], [0.085, 0.062, 9.661], [0.5, 4.742, 5.039], [3.408, 0.012, 2.494], [0.73, 7.939, 0.92], [9.876, 5.629, 0.239], [7.859, 4.645, 8.944], [8.537, 1.444, 7.948], [0.411, 7.795, 8.646], [2.54, 5.661, 0.176], [4.713, 7.219, 5.286], [4.396, 4.956, 3.542], [7.305, 5.264, 1.502], [8.202, 8.61, 4.365], [1.934, 8.59, 6.204], [1.053, 1.227, 2.184], [8.541, 0.743, 2.809], [4.714, 0.955, 9.401], [9.816, 2.418, 5.874], [0.648, 9.064, 3.752], [5.912, 1.925, 2.347], [3.943, 3.562, 1.261], [4.523, 1.507, 6.743]], "Si": [[7.677, 6.46, 2.516], [2.276, 4.415, 7.527], [6.544, 7.692, 7.912], [9.849, 4.006, 6.265], [2.309, 1.021, 3.12], [7.117, 8.845, 0.533], [1.086, 8.872, 9.7], [1.07, 9.547, 5.25], [8.75, 8.447, 5.94], [0.057, 4.921, 3.484], [8.878, 1.041, 9.489], [4.803, 6.463, 3.746], [5.877, 2.176, 5.993], [4.653, 9.054, 2.478], [8.792, 1.253, 6.312], [3.754, 4.646, 0.102]]}}, "run_times": ["a learned potential's quench at 7 K/ps in LAMMPS, 4 melts to a run, 4 runs (399 atoms): 4,614 to 4,731 s each on 4 vCPUs (AMD EPYC).", "a learned potential's quench of 6 small cells in LAMMPS (83 atoms): 305 s on 4 vCPUs (AMD EPYC).", "r²SCAN relaxation, 6 runs (80 to 83 atoms): 34 to 77 s each on 16 vCPUs (AMD EPYC, Intel Xeon).", "r²SCAN single point, 6 runs (80 to 83 atoms): 7 to 18 s each on 16 vCPUs (AMD EPYC, Intel Xeon).", "HSE06 single point, 6 runs (80 to 83 atoms): 14 to 30 s each on 16 vCPUs (AMD EPYC, Intel Xeon)."]}